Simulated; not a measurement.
{"material": "Pm-3m PdCu₃(100) on Ia-3 Pr₂O₃(100)", "family": "metals on semiconductors and insulators", "design": {"substrate": "Pr2O3 Ia-3", "film": "PdCu3", "fit": 1}, "method": "One abrupt interface between two stoichiometric slabs in vacuum, at 0 K, with the film strained to the substrate. Indices are on the axes of each space group's standard setting. Each crystal was relaxed beforehand in r²SCAN+rVV10 in VASP. The learned potential PET-MAD ranked its faces and endings, and with D3 chose the arrangement, and but for magnetic metals and some other magnets set the film's thinning and inner displacements and each slab's far face, which DFT holds as they are. r²SCAN+rVV10 in our DFT code (PAW, 480 eV, dipole correction) relaxed up to 6 Å on each side of the interface, and the same atoms of each slab alone, for up to three pairs of endings. The values are those of the pair with the highest work of separation less the cost of its two cuts, which is the potential's less what the bare slabs gain in DFT. Band edges are those of the unstrained bulk crystals in HSE06, plus any spin–orbit shift from r²SCAN in VASP, lined up by the atoms' potentials in each slab's middle, and followed to the interface along any field there.", "check_against_measurements": {"summary": "The barriers were compared with published measurements on 249 pairs, whatever face was measured and with a pair's two barriers related by its measured gap, and were 0.45 eV off for electrons and 0.53 for holes (root mean square), with the largest misses on wide gaps. Their differences between two substrates under one metal beat predicting none, though for electrons only narrowly without the gaps of over 5 eV, but those between two metals on one substrate didn't: they were 0.44 eV off against 0.38, though 70% of those measured at 0.2 eV or more had the right sign. The works were compared with those of 62 pairs, mostly from liquid drops on ceramics or glass and then raised by 28% (the median by which the solid metals' calculated surface energies exceed their liquids' measured surface tensions), and were 0.76 J/m² too high on average, most of all on nitrides, SiC and diamond, and their differences were worse than predicting none (1.04 against 0.54 J/m²). The dipole is unchecked. Where two metals' barriers were calculated to differ by 0.65 eV or more, the measured difference was typically a third of that, so a ranking of metals is the calculation's, and may not hold in real contacts. The 25 electron barriers that were calculated at 0.6 eV or less, with 1.5 eV or more for holes, were 0.5 eV too low on average. About a fifth of the library was added after this comparison: most of its magnets, ordered alloys and semimetals, every crystal of over 24 atoms, and those with Pr, Nd or a noble gas. Eleven electron barriers with those metals, seven of them Cr's, were then 0.77 eV off, or 0.43 without Cr on BN, which was 2.2 eV too low. Three more were stopped unfinished.", "properties": {"electron barrier": {"bar": "missed, with an error in a change of substrate of 0.63 eV, against a bar of 0.40 and 1.31 for predicting no change", "least_change_taken_as_resolved": "0.65 eV"}, "hole barrier": {"bar": "missed, with an error in a change of substrate of 0.80 eV, against a bar of 0.40 and 1.71 for predicting no change", "least_change_taken_as_resolved": "0.8 eV"}}, "failed": {"a barrier's change between two metals on one substrate": "an error of 0.44 eV, against a bar of 0.40 and 0.38 for predicting no change", "work of separation": "an error in a change of 1.04 J/m², against a bar of 0.45 and 0.54 for predicting no change"}}, "known_limit": "Against measurements of liquid metals on crystals with a gap, this method's works of separation did worse than predicting no change. They are those of ideal, clean faces, and can be many times the measured ones, above all on diamond, SiC and nitrides.", "warnings": ["The 4f electrons of Pr are held in the core, as for a trivalent atom, by pslibrary's PAW files with an added f projector that was set by agreement with VASP.", "Only those faces of Pr₂O₃ that have small cells were tried, so it may have one of lower energy.", "In real Pr₂O₃, 4f levels can lie inside this gap, which may then be narrower by over 1 eV, with a higher valence edge, and neither code has them.", "Nothing tests how far the two crystals would react in time, or whether this interface could be grown. Other faces, endings or oxygen contents can give very different values."], "caution": "Some of these results are doubtful; see the notes after them.", "substrate": {"formula": "Pr2O3", "space_group": "Ia-3", "lattice_lengths_A": [11.216, 11.216, 11.216], "face": "(100)", "cells_in_the_ending": 1, "outer_planes_before_relaxing": "O₂, Pr₂ at 1.4 Å, Pr₂ at 1.7 Å, O₆ at 2.6 Å (the cut goes through a plane of O₈, and leaves it partly filled, with O₂)", "on_the_relaxed_bare_face": "each element's outermost atom lies at a depth of 0.0 Å for O and 1.2 Å for Pr", "hse06_gap_eV": 5.04, "r2scan_rvv10_gap_without_spin_orbit_coupling_eV": 4.01, "spin_orbit_coupling_included": true, "bare_ionisation_energy_eV": 6.84, "bare_electron_affinity_eV": 1.8}, "film": {"formula": "PdCu3", "space_group": "Pm-3m", "lattice_lengths_A": [3.665, 3.665, 3.665], "face": "(100)", "cells_in_the_ending": 1, "outer_planes_before_relaxing": "PdCu, Cu₂ at 1.8 Å", "on_the_relaxed_bare_face": "each element's outermost atom lies at a depth of 0.0 Å for Pd and 0.2 Å for Cu", "note": "The lattice lengths are the unstrained crystal's, and the bare levels the strained film's.", "bare_work_function_eV": 4.81}, "fit": "9 cells of PdCu₃(100) on 1 of Pr₂O₃(100), with [001] along [001], in 125.8 Å² and 304 atoms; the film is strained by +2.0% and +2.0% in the plane and −2.7% along its normal", "values": {"electron_barrier_eV": 2.1, "hole_barrier_eV": 2.95, "work_of_separation_J_per_m2": 1.1, "shortest_distance_across_A": 1.86, "interface_dipole_eV": 0.91}, "standard_errors": {"work_of_separation_J_per_m2": 0.09, "electron_barrier_eV": 0.82, "hole_barrier_eV": 0.82, "interface_dipole_eV": 0.01, "shortest_distance_across_A": 0.02}, "definitions": {"electron_barrier_eV": "The substrate's conduction edge less the Fermi level.", "hole_barrier_eV": "The Fermi level less the substrate's valence edge.", "work_of_separation_J_per_m2": "The energy to part the interface into two relaxed slabs, with the film still strained.", "shortest_distance_across_A": "The shortest distance between an atom of the substrate and one of the film.", "interface_dipole_eV": "How far joining raises the film's levels against the substrate's, from where a common vacuum level puts them.", "standard_errors": "Rough allowances for tied endings, a field in a slab, charge in r²SCAN's bands or a semimetal's gap on the k-mesh. They aren't statistical, and leave out the method's own error."}, "search": ["the learned potential PET-MAD, with D3's dispersion, relaxed 48 placings of 6 pairs of endings, and has a work of separation of 1.02 J/m² for this one", "Pr₂O₃ ends, before relaxing and in one cell of its face, in O₂, Pr₂ at 1.4 Å, Pr₂ at 1.7 Å, O₆ at 2.6 Å (the cut goes through a plane of O₈, and leaves it partly filled, with O₂)", "PdCu₃ ends, before relaxing and in one cell of its face, in PdCu, Cu₂ at 1.8 Å", "the potential has no spin, and was given La in place of Pr"], "other_endings": ["in the same DFT with PdCu₃ ending in Cu₂, PdCu at 1.8 Å, which ranks 0.02 J/m² behind: electron barrier 1.73 eV, hole barrier 3.31 eV, dipole +0.93 eV and work of separation 1.09 J/m², with a bare work function of 4.46 eV for PdCu₃ and Cu–O nearest across (its joined cell's furthest atom, of O, moved 0.35 Å; less sure, for states deep in a bare slab's gap)", "in the same DFT with Pr₂O₃ ending in O, Pr₂ at 1.4 Å, Pr₂ at 1.7 Å, O₇ at 2.7 Å (the cut goes through a plane of O₈, and leaves it partly filled, with O), which ranks 0.16 J/m² behind: electron barrier 3.74 eV, hole barrier 1.31 eV, dipole +0.92 eV and work of separation 0.92 J/m², with a bare ionisation energy of 5.19 eV for Pr₂O₃ and Cu–O nearest across (its joined cell's furthest atom, of O, moved 2.17 Å; less sure, for states deep in a bare slab's gap, a rearranged joined cell and a rearranged bare slab)", "another pair of endings ties with the first, in this ranking or in the potential's alone, so its values could have come first"], "bonding": "shortest distance across 1.86 Å (Cu–O, the film's atom first); contacts within 1.17 times their covalent radii and 0.7 Å of both atoms' shortest: Cu–O 1.6 per nm² at 1.86–1.89 Å, Pd–O 1.6 per nm² at 2.15–2.21 Å, Cu–Pr 3.2 per nm² at 3.05–3.55 Å, Pd–Pr 3.2 per nm² at 3.13–3.51 Å", "structure": {"cell_A": [[11.216, 0.0, 0.0], [0.0, 11.216, 0.0], [0.0, 0.0, 51.84]], "symbols": "O O Pr Pr Pr Pr O O O O O O O O O O Pr Pr Pr Pr Pr Pr Pr Pr O O O O O O O O O O O O Pr Pr Pr Pr Pr Pr Pr Pr O O O O O O O O O O O O Pr Pr Pr Pr Pr Pr Pr Pr O O O O O O O O O O O O Pr Pr Pr Pr Pr Pr Pr Pr O O O O O O O O O O O O Pr Pr Pr Pr Pr Pr Pr Pr O O O O O O O O O O O O Pr Pr Pr Pr Pr Pr Pr Pr O O O O O O O O O O O O Pr Pr Pr Pr Pr Pr Pr Pr O O O O O O O O O O Pr Pr Pr Pr O O Cu Cu Pd Cu Cu Cu Pd Cu Cu Cu Pd Cu Cu Cu Pd Cu Cu Cu Pd Cu Cu Cu Pd Cu Cu Cu Pd Cu Cu Cu Pd Cu Cu Cu Pd Cu Cu Cu Pd Cu Cu Cu Pd Cu Cu Cu Pd Cu Cu Cu Pd Cu Cu Cu Pd Cu Cu Cu Pd Cu Cu Cu Pd Cu Cu Cu Pd Cu Cu Cu Pd Cu Cu Cu Pd Cu Cu Cu Pd Cu Cu Cu Pd Cu Cu Cu Pd Cu Cu Cu Pd Cu Cu Cu Pd Cu Cu Cu Pd Cu Cu Cu Pd Cu Cu Cu Pd Cu Cu Cu Pd Cu Cu Cu Pd Cu Cu Cu Pd Cu Cu Cu Pd Cu Cu Cu Pd Cu Cu Cu Pd Cu Cu Cu Pd Cu Cu Cu Pd Cu Cu Cu Pd Cu", "substrate_atoms": 160, "positions_from_the_learned_potential_A": [[1.6, 1.5, 6.61], [4.03, 9.74, 6.61], [5.06, 8.31, 7.73], [0.57, 2.93, 7.73], [2.81, 0.01, 7.82], [8.42, 5.61, 8.25], [1.39, 9.74, 9.17], [9.8, 3.87, 8.91], [7.04, 7.37, 8.9], [4.22, 1.48, 9.18], [1.64, 4.34, 9.15], [3.98, 6.88, 9.15], [7.07, 4.44, 9.56], [1.15, 1.52, 9.51], [9.77, 6.78, 9.56], [4.46, 9.7, 9.52], [8.38, 8.31, 10.65], [8.45, 2.92, 10.65], [2.88, 2.86, 10.49], [2.72, 8.37, 10.49], [5.41, 0.25, 10.61], [0.09, 5.29, 10.56], [0.2, 10.97, 10.61], [5.51, 5.93, 10.56], [9.94, 1.39, 11.76], [4.42, 4.26, 11.8], [6.88, 9.83, 11.77], [1.19, 6.97, 11.8], [3.94, 1.22, 12.11], [1.66, 10.01, 12.11], [7.31, 6.86, 12.05], [9.52, 4.35, 12.05], [4.25, 7.28, 12.2], [6.96, 1.65, 12.01], [9.87, 9.57, 12.01], [1.36, 3.95, 12.2], [2.8, 5.61, 13.12], [8.41, 0.0, 13.05], [10.88, 2.8, 13.45], [0.34, 8.41, 13.45], [5.94, 8.41, 13.45], [5.27, 2.8, 13.45], [8.41, 5.61, 13.79], [2.8, 0.0, 13.79], [6.97, 3.94, 14.68], [4.24, 9.54, 14.68], [1.37, 1.67, 14.68], [9.85, 7.28, 14.68], [7.28, 9.99, 14.82], [9.54, 1.23, 14.82], [3.94, 4.38, 14.82], [1.67, 6.83, 14.82], [1.23, 9.85, 15.13], [6.83, 6.97, 15.13], [4.38, 1.37, 15.13], [9.99, 4.24, 15.13], [2.8, 2.8, 16.26], [2.8, 8.41, 16.26], [8.41, 8.41, 16.26], [8.41, 2.8, 16.26], [0.0, 5.94, 16.26], [5.61, 10.88, 16.26], [5.61, 5.27, 16.26], [0.0, 0.34, 16.26], [4.38, 6.97, 17.39], [9.99, 9.85, 17.39], [1.23, 4.24, 17.39], [6.83, 1.37, 17.39], [9.54, 6.83, 17.7], [7.28, 4.38, 17.7], [1.67, 1.23, 17.7], [3.94, 9.99, 17.7], [9.85, 1.67, 17.84], [1.37, 7.28, 17.84], [4.24, 3.94, 17.84], [6.97, 9.54, 17.84], [8.41, 0.0, 18.73], [2.8, 5.61, 18.73], [5.27, 8.41, 19.06], [5.94, 2.8, 19.06], [0.34, 2.8, 19.06], [10.88, 8.41, 19.06], [2.8, 0.0, 19.4], [8.41, 5.61, 19.4], [1.37, 9.54, 20.29], [9.85, 3.94, 20.29], [6.97, 7.28, 20.29], [4.24, 1.67, 20.29], [1.67, 4.38, 20.43], [3.94, 6.83, 20.43], [9.54, 9.99, 20.43], [7.28, 1.23, 20.43], [6.83, 4.24, 20.74], [1.23, 1.37, 20.74], [9.99, 6.97, 20.74], [4.38, 9.85, 20.74], [8.41, 8.41, 21.87], [8.41, 2.8, 21.87], [2.8, 2.8, 21.87], [2.8, 8.41, 21.87], [5.61, 0.34, 21.87], [0.0, 5.27, 21.87], [0.0, 10.88, 21.87], [5.61, 5.94, 21.87], [9.99, 1.37, 23.0], [4.38, 4.24, 23.0], [6.83, 9.85, 23.0], [1.23, 6.97, 23.0], [3.94, 1.23, 23.31], [1.67, 9.99, 23.31], [7.28, 6.83, 23.31], [9.54, 4.38, 23.31], [4.24, 7.28, 23.44], [6.97, 1.67, 23.44], [9.85, 9.54, 23.44], [1.37, 3.94, 23.44], [2.8, 5.61, 24.33], [8.41, 0.0, 24.33], [10.91, 2.78, 24.72], [0.28, 8.4, 24.72], [5.91, 8.43, 24.72], [5.32, 2.81, 24.72], [8.41, 5.61, 25.0], [2.81, 11.21, 25.08], [6.98, 3.95, 25.94], [4.26, 9.57, 26.12], [1.35, 1.64, 26.12], [9.84, 7.27, 25.95], [7.27, 10.01, 26.03], [9.55, 1.21, 26.02], [3.91, 4.36, 26.07], [1.69, 6.85, 26.07], [1.25, 9.82, 26.37], [6.79, 6.98, 26.32], [4.36, 1.38, 26.38], [10.03, 4.24, 26.31], [2.83, 2.95, 27.51], [2.78, 8.26, 27.5], [8.34, 8.31, 27.66], [8.49, 2.9, 27.66], [11.17, 5.88, 27.59], [5.79, 10.96, 27.52], [5.64, 5.33, 27.59], [11.03, 0.25, 27.5], [4.14, 6.8, 28.6], [10.02, 9.73, 28.66], [1.46, 4.42, 28.59], [6.83, 1.48, 28.64], [9.62, 6.86, 28.98], [7.19, 4.34, 28.97], [9.85, 1.51, 28.94], [1.36, 7.35, 29.15], [4.24, 3.87, 29.15], [7.0, 9.7, 28.95], [8.43, 11.22, 30.09], [2.8, 5.6, 30.07], [6.03, 2.99, 30.36], [10.79, 8.22, 30.37], [9.93, 10.11, 31.6], [6.93, 1.13, 31.5], [6.33, 9.5, 45.23], [4.46, 7.63, 45.23], [4.46, 9.5, 43.52], [6.33, 7.63, 43.51], [6.33, 9.5, 41.74], [4.46, 7.63, 41.74], [4.47, 9.5, 39.98], [6.34, 7.63, 39.98], [6.34, 9.5, 38.2], [4.47, 7.63, 38.2], [4.47, 9.5, 36.43], [6.32, 7.64, 36.47], [6.34, 9.51, 34.62], [4.45, 7.61, 34.66], [4.41, 9.46, 32.88], [6.32, 7.63, 33.02], [10.07, 9.5, 45.23], [8.2, 7.63, 45.23], [8.2, 9.5, 43.52], [10.07, 7.63, 43.51], [10.07, 9.5, 41.74], [8.2, 7.63, 41.74], [8.21, 9.5, 39.98], [10.07, 7.63, 39.98], [10.07, 9.5, 38.2], [8.21, 7.63, 38.2], [8.19, 9.5, 36.44], [10.08, 7.63, 36.44], [10.08, 9.51, 34.72], [8.14, 7.6, 34.71], [8.25, 9.38, 32.89], [10.06, 7.55, 33.19], [2.59, 9.5, 45.23], [0.72, 7.63, 45.23], [0.72, 9.5, 43.52], [2.59, 7.63, 43.51], [2.6, 9.5, 41.74], [0.73, 7.63, 41.74], [0.73, 9.5, 39.98], [2.6, 7.63, 39.98], [2.6, 9.5, 38.2], [0.73, 7.63, 38.2], [0.74, 9.5, 36.45], [2.6, 7.63, 36.46], [2.59, 9.48, 34.67], [0.77, 7.61, 34.7], [0.75, 9.47, 32.92], [2.58, 7.61, 32.97], [6.33, 5.76, 45.23], [4.46, 3.89, 45.23], [4.46, 5.76, 43.52], [6.33, 3.89, 43.51], [6.33, 5.76, 41.74], [4.46, 3.89, 41.74], [4.47, 5.76, 39.98], [6.34, 3.89, 39.98], [6.34, 5.76, 38.2], [4.47, 3.89, 38.2], [4.46, 5.76, 36.45], [6.33, 3.89, 36.43], [6.33, 5.81, 34.7], [4.42, 3.91, 34.7], [4.46, 5.73, 32.85], [6.33, 3.94, 33.17], [10.07, 5.76, 45.23], [8.2, 3.89, 45.23], [8.2, 5.76, 43.52], [10.07, 3.89, 43.51], [10.07, 5.76, 41.74], [8.2, 3.89, 41.74], [8.21, 5.76, 39.98], [10.07, 3.89, 39.98], [10.07, 5.76, 38.2], [8.21, 3.89, 38.2], [8.2, 5.76, 36.47], [10.08, 3.88, 36.47], [10.08, 5.7, 34.71], [8.25, 3.91, 34.71], [8.2, 5.75, 32.88], [10.1, 3.9, 33.03], [2.59, 5.76, 45.23], [0.72, 3.89, 45.23], [0.72, 5.76, 43.52], [2.59, 3.89, 43.51], [2.6, 5.76, 41.74], [0.73, 3.89, 41.74], [0.73, 5.76, 39.98], [2.6, 3.89, 39.98], [2.6, 5.76, 38.2], [0.73, 3.89, 38.2], [0.73, 5.75, 36.45], [2.59, 3.89, 36.46], [2.6, 5.76, 34.66], [0.74, 3.9, 34.67], [0.73, 5.78, 32.85], [2.58, 3.92, 32.99], [6.33, 2.02, 45.23], [4.46, 0.15, 45.23], [4.46, 2.02, 43.52], [6.33, 0.15, 43.51], [6.33, 2.02, 41.74], [4.46, 0.15, 41.74], [4.47, 2.02, 39.98], [6.34, 0.15, 39.98], [6.34, 2.02, 38.2], [4.47, 0.15, 38.2], [4.46, 2.02, 36.44], [6.33, 0.14, 36.44], [6.32, 1.98, 34.67], [4.48, 0.14, 34.65], [4.4, 2.08, 32.9], [6.26, 0.09, 32.91], [10.07, 2.02, 45.23], [8.2, 0.15, 45.23], [8.2, 2.02, 43.52], [10.07, 0.15, 43.51], [10.07, 2.02, 41.74], [8.2, 0.15, 41.74], [8.21, 2.02, 39.98], [10.07, 0.15, 39.98], [10.07, 2.02, 38.2], [8.21, 0.15, 38.2], [8.21, 2.01, 36.43], [10.07, 0.16, 36.44], [10.08, 2.01, 34.65], [8.19, 0.14, 34.63], [8.21, 2.13, 32.9], [10.11, 0.2, 32.98], [2.59, 2.02, 45.23], [0.72, 0.15, 45.23], [0.72, 2.02, 43.52], [2.59, 0.15, 43.51], [2.6, 2.02, 41.74], [0.73, 0.15, 41.74], [0.73, 2.02, 39.98], [2.6, 0.15, 39.98], [2.6, 2.02, 38.2], [0.73, 0.15, 38.2], [0.73, 2.02, 36.45], [2.6, 0.15, 36.44], [2.58, 2.03, 34.69], [0.73, 0.17, 34.68], [0.77, 2.05, 32.87], [2.6, 0.15, 33.06]], "relaxed_positions_A": [[1.6, 1.5, 6.61], [4.03, 9.74, 6.61], [5.06, 8.31, 7.73], [0.57, 2.93, 7.73], [2.81, 0.01, 7.82], [8.42, 5.61, 8.25], [1.39, 9.74, 9.17], [9.8, 3.87, 8.91], [7.04, 7.37, 8.9], [4.22, 1.48, 9.18], [1.64, 4.34, 9.15], [3.98, 6.88, 9.15], [7.07, 4.44, 9.56], [1.15, 1.52, 9.51], [9.77, 6.78, 9.56], [4.46, 9.7, 9.52], [8.38, 8.31, 10.65], [8.45, 2.92, 10.65], [2.88, 2.86, 10.49], [2.72, 8.37, 10.49], [5.41, 0.25, 10.61], [0.09, 5.29, 10.56], [0.2, 10.97, 10.61], [5.51, 5.93, 10.56], [9.94, 1.39, 11.76], [4.42, 4.26, 11.8], [6.88, 9.83, 11.77], [1.19, 6.97, 11.8], [3.94, 1.22, 12.11], [1.66, 10.01, 12.11], [7.31, 6.86, 12.05], [9.52, 4.35, 12.05], [4.25, 7.28, 12.2], [6.96, 1.65, 12.01], [9.87, 9.57, 12.01], [1.36, 3.95, 12.2], [2.8, 5.61, 13.12], [8.41, 0.0, 13.05], [10.88, 2.8, 13.45], [0.34, 8.41, 13.45], [5.94, 8.41, 13.45], [5.27, 2.8, 13.45], [8.41, 5.61, 13.79], [2.8, 0.0, 13.79], [6.97, 3.94, 14.68], [4.24, 9.54, 14.68], [1.37, 1.67, 14.68], [9.85, 7.28, 14.68], [7.28, 9.99, 14.82], [9.54, 1.23, 14.82], [3.94, 4.38, 14.82], [1.67, 6.83, 14.82], [1.23, 9.85, 15.13], [6.83, 6.97, 15.13], [4.38, 1.37, 15.13], [9.99, 4.24, 15.13], [2.8, 2.8, 16.26], [2.8, 8.41, 16.26], [8.41, 8.41, 16.26], [8.41, 2.8, 16.26], [0.0, 5.94, 16.26], [5.61, 10.88, 16.26], [5.61, 5.27, 16.26], [0.0, 0.34, 16.26], [4.38, 6.97, 17.39], [9.99, 9.85, 17.39], [1.23, 4.24, 17.39], [6.83, 1.37, 17.39], [9.54, 6.83, 17.7], [7.28, 4.38, 17.7], [1.67, 1.23, 17.7], [3.94, 9.99, 17.7], [9.85, 1.67, 17.84], [1.37, 7.28, 17.84], [4.24, 3.94, 17.84], [6.97, 9.54, 17.84], [8.41, 0.0, 18.73], [2.8, 5.61, 18.73], [5.27, 8.41, 19.06], [5.94, 2.8, 19.06], [0.34, 2.8, 19.06], [10.88, 8.41, 19.06], [2.8, 0.0, 19.4], [8.41, 5.61, 19.4], [1.37, 9.54, 20.29], [9.85, 3.94, 20.29], [6.97, 7.28, 20.29], [4.24, 1.67, 20.29], [1.67, 4.38, 20.43], [3.94, 6.83, 20.43], [9.54, 9.99, 20.43], [7.28, 1.23, 20.43], [6.83, 4.24, 20.74], [1.23, 1.37, 20.74], [9.99, 6.97, 20.74], [4.38, 9.85, 20.74], [8.41, 8.41, 21.87], [8.41, 2.8, 21.87], [2.8, 2.8, 21.87], [2.8, 8.41, 21.87], [5.61, 0.34, 21.87], [0.0, 5.27, 21.87], [0.0, 10.88, 21.87], [5.61, 5.94, 21.87], [9.99, 1.37, 23.0], [4.38, 4.24, 23.0], [6.83, 9.85, 23.0], [1.23, 6.97, 23.0], [3.94, 1.23, 23.31], [1.67, 9.99, 23.31], [7.28, 6.83, 23.31], [9.54, 4.38, 23.31], [4.24, 7.28, 23.44], [6.97, 1.67, 23.44], [9.85, 9.54, 23.44], [1.37, 3.94, 23.44], [2.8, 5.61, 24.33], [8.41, 0.0, 24.33], [10.88, 2.81, 24.68], [0.31, 8.42, 24.68], [5.94, 8.41, 24.68], [5.3, 2.8, 24.69], [8.41, 5.61, 25.01], [2.8, 11.22, 25.08], [6.99, 3.94, 25.9], [4.26, 9.57, 26.09], [1.34, 1.65, 26.09], [9.83, 7.28, 25.91], [7.31, 9.99, 26.0], [9.52, 1.23, 26.0], [3.93, 4.38, 26.05], [1.68, 6.84, 26.05], [1.24, 9.84, 26.36], [6.79, 6.96, 26.32], [4.37, 1.38, 26.36], [10.04, 4.26, 26.31], [2.85, 2.97, 27.45], [2.75, 8.25, 27.45], [8.32, 8.31, 27.61], [8.51, 2.91, 27.61], [11.17, 5.93, 27.54], [5.81, 10.93, 27.43], [5.65, 5.29, 27.54], [11.01, 0.29, 27.43], [4.13, 6.76, 28.52], [9.99, 9.75, 28.59], [1.47, 4.46, 28.52], [6.84, 1.47, 28.57], [9.59, 6.87, 28.94], [7.23, 4.35, 28.94], [9.84, 1.54, 28.93], [1.34, 7.4, 29.14], [4.25, 3.83, 29.13], [6.99, 9.69, 28.93], [8.42, 11.22, 29.96], [2.8, 5.61, 29.96], [6.07, 2.95, 30.24], [10.74, 8.26, 30.25], [9.87, 10.14, 31.52], [6.93, 1.08, 31.44], [6.34, 9.49, 45.19], [4.47, 7.62, 45.19], [4.47, 9.49, 43.48], [6.34, 7.62, 43.47], [6.34, 9.49, 41.7], [4.47, 7.62, 41.7], [4.47, 9.49, 39.95], [6.34, 7.62, 39.95], [6.34, 9.49, 38.16], [4.47, 7.62, 38.16], [4.47, 9.48, 36.39], [6.33, 7.62, 36.42], [6.34, 9.49, 34.57], [4.46, 7.61, 34.6], [4.43, 9.45, 32.8], [6.33, 7.61, 32.94], [10.08, 9.49, 45.19], [8.21, 7.62, 45.19], [8.21, 9.49, 43.48], [10.08, 7.62, 43.47], [10.08, 9.49, 41.7], [8.21, 7.62, 41.7], [8.21, 9.49, 39.95], [10.08, 7.62, 39.95], [10.08, 9.49, 38.16], [8.21, 7.62, 38.16], [8.2, 9.49, 36.39], [10.08, 7.61, 36.38], [10.09, 9.51, 34.66], [8.15, 7.6, 34.65], [8.26, 9.37, 32.82], [10.09, 7.54, 33.15], [2.6, 9.49, 45.19], [0.73, 7.62, 45.19], [0.73, 9.49, 43.48], [2.6, 7.62, 43.47], [2.6, 9.49, 41.7], [0.73, 7.62, 41.7], [0.74, 9.49, 39.95], [2.6, 7.62, 39.95], [2.6, 9.49, 38.16], [0.74, 7.62, 38.16], [0.75, 9.49, 36.4], [2.62, 7.62, 36.41], [2.61, 9.47, 34.61], [0.79, 7.6, 34.64], [0.77, 9.45, 32.87], [2.6, 7.59, 32.9], [6.34, 5.75, 45.19], [4.47, 3.88, 45.19], [4.47, 5.75, 43.48], [6.34, 3.88, 43.47], [6.34, 5.75, 41.7], [4.47, 3.88, 41.7], [4.47, 5.75, 39.95], [6.34, 3.88, 39.95], [6.34, 5.75, 38.16], [4.47, 3.88, 38.16], [4.47, 5.76, 36.4], [6.34, 3.88, 36.38], [6.34, 5.8, 34.64], [4.43, 3.9, 34.64], [4.47, 5.72, 32.8], [6.33, 3.93, 33.12], [10.08, 5.75, 45.19], [8.21, 3.88, 45.19], [8.21, 5.75, 43.48], [10.08, 3.88, 43.47], [10.08, 5.75, 41.7], [8.21, 3.88, 41.7], [8.21, 5.75, 39.95], [10.08, 3.88, 39.95], [10.08, 5.75, 38.16], [8.21, 3.88, 38.16], [8.21, 5.75, 36.42], [10.09, 3.87, 36.42], [10.08, 5.68, 34.65], [8.27, 3.89, 34.65], [8.21, 5.74, 32.83], [10.1, 3.88, 32.95], [2.6, 5.75, 45.19], [0.73, 3.88, 45.19], [0.73, 5.75, 43.48], [2.6, 3.88, 43.47], [2.6, 5.75, 41.7], [0.73, 3.88, 41.7], [0.74, 5.75, 39.95], [2.6, 3.88, 39.95], [2.6, 5.75, 38.16], [0.74, 3.88, 38.16], [0.74, 5.74, 36.4], [2.6, 3.88, 36.41], [2.6, 5.75, 34.6], [0.75, 3.88, 34.61], [0.74, 5.77, 32.8], [2.6, 3.91, 32.92], [6.34, 2.01, 45.19], [4.47, 0.14, 45.19], [4.47, 2.01, 43.48], [6.34, 0.14, 43.47], [6.34, 2.01, 41.7], [4.47, 0.14, 41.7], [4.47, 2.01, 39.95], [6.34, 0.14, 39.95], [6.34, 2.01, 38.16], [4.47, 0.14, 38.16], [4.47, 2.0, 36.39], [6.34, 0.13, 36.39], [6.33, 1.98, 34.63], [4.48, 0.12, 34.59], [4.43, 2.07, 32.86], [6.27, 0.09, 32.87], [10.08, 2.01, 45.19], [8.21, 0.14, 45.19], [8.21, 2.01, 43.48], [10.08, 0.14, 43.47], [10.08, 2.01, 41.7], [8.21, 0.14, 41.7], [8.21, 2.01, 39.95], [10.08, 0.14, 39.95], [10.08, 2.01, 38.16], [8.21, 0.14, 38.16], [8.22, 2.0, 36.38], [10.08, 0.15, 36.39], [10.09, 2.01, 34.59], [8.21, 0.13, 34.57], [8.2, 2.12, 32.83], [10.14, 0.19, 32.91], [2.6, 2.01, 45.19], [0.73, 0.14, 45.19], [0.73, 2.01, 43.48], [2.6, 0.14, 43.47], [2.6, 2.01, 41.7], [0.73, 0.14, 41.7], [0.74, 2.01, 39.95], [2.6, 0.14, 39.95], [2.6, 2.01, 38.16], [0.74, 0.14, 38.16], [0.74, 2.01, 36.4], [2.61, 0.14, 36.39], [2.59, 2.02, 34.62], [0.74, 0.17, 34.61], [0.78, 2.05, 32.81], [2.61, 0.14, 32.95]], "largest_force_eV_per_A": 0.016}, "notes_on_the_results": {"warnings": ["Alone, the slab of Pr₂O₃ has states deep in its gap, as a face that isn't fully reconstructed does. Its bare levels, the dipole and the work may therefore be far from a real surface's, and so may the line-up where the crystals hardly bond."]}, "run_times": ["structure search with the learned potential PET-MAD and D3 (304 atoms): 1,001 s on 16 vCPUs (AMD EPYC).", "r²SCAN+rVV10 potentials and edges of a bulk crystal in our DFT code (40 atoms): 12 s on 16 vCPUs (AMD EPYC).", "HSE06 band edges of a bulk crystal in our DFT code (40 atoms): 119 s on 60 vCPUs (AMD EPYC).", "r²SCAN+rVV10 relaxation of a slab in our DFT code, 8 runs (144 to 304 atoms): 66 to 4,253 s each on 16 vCPUs (AMD EPYC, Intel Xeon).", "r²SCAN+rVV10 single point of a slab in our DFT code, 7 runs (144 to 304 atoms): 51 to 1,833 s each on 16 vCPUs (AMD EPYC, Intel Xeon)."]}